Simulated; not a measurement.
{"formula": "Hf2WO4(PO4)2", "space_group": "Pbcn", "property": "orbital make-up of the electronic states", "method": {"name": "r²SCAN, with Löwdin's projections of the states", "program": "our DFT code", "known_error": "In our tests on 61 crystals, our DFT code and VASP agreed within 0.05 eV on a centre and 1 point on a share nine times in ten, but another choice of orbitals often changes a share by 10 to 60% of itself, and typically moves a centre by 0.1 eV, or by 0.3 for an early metal's d and 0.7 for a metal's p."}, "notes": ["Our DFT code projects the states on free atoms' orbitals, made orthogonal by Löwdin's method, and our own script averages over energy, so counts and shares are approximate.", "A shell's centre is the mean energy of the middle 80% of its filled states, over all its element's atoms, and its marks are the means around their 10% and 90% points. Its count includes its share of the bonds, so a formally empty shell has one too.", "What a shell has below the lowest energy that is counted, as in the 2s bands of N, O and F, is left out, so its count can be short.", "Energies are from the valence-band top, and states are counted down to −12 eV. A shell may have gaps between its marks, so its centre is a mean and needn't be a level. Weight in a distant band can pull a mark far out, and the centre too.", "The shares of the highest filled and the lowest empty state are means over any states that are degenerate with them. Those within 0.3 eV can differ, since a flatter band nearby can outweigh that state.", "The rest of the states lies in shells that aren't named, such as most elements' outer s, or in no orbital, as between the atoms. Most metals' empty p shells aren't projected on, so their neighbours' counts and shares take in part of that weight.", "These states are calculated without spin–orbit coupling, which would split Hf 5d and W 5d.", "The remaining notes are on the crystal's structure and ground state.", "In a wide-gap oxide of Ti, V, Nb, Ta, Mo or W, the gap in r²SCAN is typically 0 to 15% below the measured edge of absorption, by our tests."], "structure": {"cell": {"a": 12.321, "b": 9.174, "c": 9.354}, "sites": [["Hf", "8d", 0.1306, 0.226, 0.0484], ["W", "4c", 0, 0.5388, 0.25], ["P", "8d", 0.1436, 0.1169, 0.395], ["O", "8d", 0.0275, 0.17, 0.4165], ["O", "8d", 0.0706, 0.3492, 0.8732], ["O", "8d", 0.0943, 0.426, 0.1595], ["O", "8d", 0.152, 0.0458, 0.9291], ["O", "8d", 0.1772, 0.1414, 0.2387], ["O", "8d", 0.2192, 0.2012, 0.495]], "relaxed_in": "r²SCAN", "starting_structure": "a guess, made by putting other elements into another crystal's structure, and relaxing or resizing it with learned potentials"}, "values": {"filled_shells": {"Hf 5d": {"electrons_per_atom": 1.7, "centre_eV": -3.7, "lower_mark_eV": -6.7, "upper_mark_eV": -1.2}, "W 5d": {"electrons_per_atom": 3.1, "centre_eV": -4.14, "lower_mark_eV": -5.1, "upper_mark_eV": -2.9}, "P 3p": {"electrons_per_atom": 1.0, "centre_eV": -4.93, "lower_mark_eV": -5.9, "upper_mark_eV": -2.2}, "O 2p": {"electrons_per_atom": 4.9, "centre_eV": -2.56, "lower_mark_eV": -5.7, "upper_mark_eV": -0.4}}, "shares_within_0.3_eV_of_the_valence_band_top_percent": {"O 2p": 98, "Hf 5d": 1, "the rest": 1}, "shares_within_0.3_eV_of_the_conduction_band_bottom_percent": {"W 5d": 50, "O 2p": 24, "Hf 5d": 22, "the rest": 3}, "shares_of_the_highest_filled_state_percent": {"O 2p": 98, "Hf 5d": 1, "the rest": 1}, "shares_of_the_lowest_empty_state_percent": {"W 5d": 50, "Hf 5d": 24, "O 2p": 22, "the rest": 3}}, "ground_state": {"method": "r²SCAN", "program": "our DFT code", "energy_above_hull_meV_per_atom": 0, "magnetic_order": "none"}, "run_times": {"this_property": ["Our DFT code, r²SCAN single point with density of states (68 atoms, 3×3×3 k-mesh, 180-point k-mesh for the density of states): 7.2 min on 16 vCPUs (Intel Xeon)."]}}